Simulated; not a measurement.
{"material": "P-3m1 BaMg₂Bi₂(10-11) on P-4m2 AlInP₂(100) [zincblende (110)]", "family": "junctions of semiconductors and insulators", "design": {"substrate": "AlInP2", "film": "BaMg2Bi2", "fit": 1}, "method": "One abrupt interface between two stoichiometric slabs in vacuum, at 0 K, with the film strained to the substrate. Indices are on the axes of each space group's standard setting. Each crystal was relaxed beforehand in r²SCAN+rVV10 in VASP. The learned potential PET-MAD ranked its faces and endings, and with D3 chose the arrangement, and but for magnetic metals and some other magnets set the film's thinning and inner displacements and each slab's far face, which DFT holds as they are. r²SCAN+rVV10 in our DFT code (PAW, 480 eV, dipole correction) relaxed up to 6 Å on each side of the interface, and the same atoms of each slab alone, for up to three pairs of endings. The values are those of the pair with the highest work of separation less the cost of its two cuts, which is the potential's less what the bare slabs gain in DFT. Band edges are those of the unstrained bulk crystals in HSE06, plus any spin–orbit shift, lined up by the atoms' potentials in each slab's middle, and followed to the interface along any field there. The spin–orbit shifts of BaMg₂Bi₂ are HSE06's own, on that build. They're how far the whole zone's edges move, against the mean potential, when the coupling is turned on. The spin–orbit shifts of AlInP₂ are from r²SCAN in VASP.", "check_against_measurements": {"summary": "The valence offsets were compared with published measurements on 103 pairs, whatever face was measured, and the conduction offsets on 40, many of them derived from measured gaps. They were 0.91 and 0.93 eV off (root mean square). Half of the valence offsets were within 0.38 eV, but 19 missed by over 1 eV, and the worst by 3.9 eV. Sorted afterwards, those with a face that is said to be made neutral by a partly filled plane, or with a warning of a field, did no better than predicting no change, and those with a gap of over 6 eV were about 1.2 eV off. The work and the dipole are unchecked. About a fifth of the library was added after this comparison: most of its magnets, ordered alloys and semimetals, every crystal of over 24 atoms, and those with Pr, Nd or a noble gas.", "properties": {"valence offset": {"bar": "missed, with a mean error in a change of 0.92 eV, against a bar of 0.35 and 1.76 for predicting no change", "least_change_taken_as_resolved": "0.95 eV"}, "conduction offset": {"bar": "missed, with a mean error in a change of 0.70 eV, against a bar of 0.35 and 1.42 for predicting no change", "least_change_taken_as_resolved": "0.95 eV"}}}, "warnings": ["Under this face, AlInP₂'s ordered cell has planes with unlike shares of In and Al, where a random alloy's are alike. So its bare levels and the values belong to this ordering and ending, and needn't be the alloy's.", "AlInP₂ is a small ordered cell, which stands for a crystal whose mixed atoms are usually disordered. Its gap and band edges may differ from a random one's by a few tenths of an eV.", "Nothing tests how far the two crystals would react in time, or whether this interface could be grown. Other faces, endings or oxygen contents can give very different values."], "caution": "Some of these results are doubtful; see the notes after them.", "substrate": {"formula": "AlInP2", "space_group": "P-4m2", "lattice_lengths_A": [4.0, 4.0, 5.688], "face": "(100)", "cells_in_the_ending": 1, "outer_planes_before_relaxing": "InP, AlP at 2.0 Å", "on_the_relaxed_bare_face": "each element's outermost atom lies at a depth of 0.0 Å for P, 0.6 Å for In and 2.1 Å for Al", "hse06_gap_eV": 2.19, "r2scan_rvv10_gap_without_spin_orbit_coupling_eV": 1.84, "spin_orbit_coupling_included": true, "bare_ionisation_energy_eV": 5.78, "bare_electron_affinity_eV": 3.59}, "film": {"formula": "BaMg2Bi2", "space_group": "P-3m1", "lattice_lengths_A": [4.86, 4.86, 8.248], "face": "(10-11)", "cells_in_the_ending": 1, "outer_planes_before_relaxing": "Mg, BaBi at 1.0 Å, Bi at 1.3 Å, Mg at 2.2 Å", "on_the_relaxed_bare_face": "each element's outermost atom lies at a depth of 0.0 Å for Mg, 0.3 Å for Bi and 0.6 Å for Ba", "note": "The lattice lengths are the unstrained crystal's, and the bare levels the strained film's.", "hse06_gap_eV": 0.49, "r2scan_rvv10_gap_without_spin_orbit_coupling_eV": 1.05, "spin_orbit_coupling_included": true, "bare_ionisation_energy_eV": 3.28, "bare_electron_affinity_eV": 2.79}, "fit": "2 cells of BaMg₂Bi₂(10-11) on 4 of AlInP₂(100), with [11-2-3] along [021], in 91.0 Å² and 140 atoms; the film is strained by +4.8% and −3.5% in the plane and +0.1% along its normal", "values": {"valence_offset_eV": 1.47, "conduction_offset_eV": -0.23, "work_of_separation_J_per_m2": 0.69, "shortest_distance_across_A": 2.52, "interface_dipole_eV": -1.03, "alignment": "straddling (type I), with the lower conduction edge in BaMg₂Bi₂ and the higher valence edge in BaMg₂Bi₂"}, "standard_errors": {}, "definitions": {"valence_offset_eV": "The film's valence edge less the substrate's.", "conduction_offset_eV": "The film's conduction edge less the substrate's.", "work_of_separation_J_per_m2": "The energy to part the interface into two relaxed slabs, with the film still strained.", "shortest_distance_across_A": "The shortest distance between an atom of the substrate and one of the film.", "interface_dipole_eV": "How far joining raises the film's levels against the substrate's, from where a common vacuum level puts them."}, "search": ["the learned potential PET-MAD, with D3's dispersion, relaxed 32 placings of 2 pairs of endings, and has a work of separation of 0.71 J/m² for this one", "AlInP₂ ends, before relaxing and in one cell of its face, in InP, AlP at 2.0 Å", "BaMg₂Bi₂ ends, before relaxing and in one cell of its face, in Mg, BaBi at 1.0 Å, Bi at 1.3 Å, Mg at 2.2 Å", "AlInP₂'s indices are on its ordered cell's axes, and its (100) is the (110) face of its parent zincblende"], "other_endings": ["in the same DFT with AlInP₂ ending in AlP, InP at 2.0 Å, which ranks 0.03 J/m² behind: valence offset +1.47 eV, conduction offset −0.22 eV, dipole −1.19 eV and work of separation 0.66 J/m², with a bare ionisation energy of 5.94 eV for AlInP₂ and Mg–P nearest across (its joined cell's furthest atom, of Mg, moved 0.92 Å)"], "bonding": "shortest distance across 2.52 Å (Mg–P, the film's atom first); contacts within 1.17 times their covalent radii and 0.7 Å of both atoms' shortest: Mg–P 2.2 per nm² at 2.52–2.63 Å, Bi–In 3.3 per nm² at 3.03–3.18 Å, Mg–In 1.1 per nm² at 3.07 Å, Ba–P 3.3 per nm² at 3.36–3.63 Å, Ba–In 2.2 per nm² at 3.55–3.72 Å", "structure": {"cell_A": [[7.999, 5.688, 0.0], [-7.999, 5.688, 0.0], [0.0, 0.0, 53.76]], "symbols": "Al P In P Al P In P Al P In P Al P In P Al P In P Al P In P Al P In P Al P In P Al P In P Al P In P Al P In P Al P In P Al P In P Al P In P Al P In P Al P In P Al P In P Al P In P Al P In P Al P In P Mg Bi Ba Bi Mg Mg Bi Ba Bi Mg Mg Bi Ba Bi Mg Mg Bi Ba Bi Mg Mg Bi Ba Bi Mg Mg Bi Ba Bi Mg Mg Bi Ba Bi Mg Mg Bi Ba Bi Mg Mg Bi Ba Bi Mg Mg Bi Ba Bi Mg Mg Bi Ba Bi Mg Mg Bi Ba Bi Mg", "substrate_atoms": 80, "positions_from_the_learned_potential_A": [[-2.0, 8.16, 7.28], [-4.0, 7.14, 6.61], [-4.0, 5.71, 8.73], [-2.0, 9.85, 8.9], [-2.0, 8.52, 10.88], [-4.0, 7.21, 10.82], [-4.0, 5.69, 12.85], [-2.0, 9.83, 12.85], [-2.0, 8.53, 14.85], [-4.0, 7.24, 14.85], [-4.0, 5.69, 16.85], [-2.0, 9.83, 16.85], [-2.0, 8.53, 18.85], [-4.0, 7.24, 18.85], [-3.98, 5.75, 20.93], [-2.03, 9.81, 20.86], [-2.06, 8.59, 22.91], [-3.98, 7.17, 23.1], [-3.93, 5.25, 24.93], [5.92, 4.21, 24.85], [2.0, 2.47, 7.28], [-0.0, 1.45, 6.61], [0.0, 0.02, 8.73], [2.0, 4.16, 8.9], [2.0, 2.83, 10.88], [0.0, 1.53, 10.82], [0.0, 0.0, 12.85], [2.0, 4.14, 12.85], [2.0, 2.84, 14.85], [0.0, 1.55, 14.85], [0.0, 0.0, 16.85], [2.0, 4.14, 16.85], [2.0, 2.84, 18.85], [0.0, 1.55, 18.85], [7.97, 5.67, 20.85], [2.02, 4.1, 20.87], [2.01, 2.79, 22.88], [0.01, 1.51, 22.86], [0.02, 0.06, 24.94], [1.94, 4.04, 24.86], [2.0, 8.16, 7.28], [-0.0, 7.14, 6.61], [0.0, 5.71, 8.73], [2.0, 9.85, 8.9], [2.0, 8.52, 10.88], [0.0, 7.21, 10.82], [-0.0, 5.69, 12.85], [2.0, 9.83, 12.85], [2.0, 8.53, 14.85], [0.0, 7.24, 14.85], [-0.0, 5.69, 16.85], [2.0, 9.83, 16.85], [2.0, 8.53, 18.85], [0.0, 7.24, 18.85], [0.0, 5.64, 20.77], [2.02, 9.89, 20.77], [1.98, 8.58, 22.72], [-0.03, 7.32, 22.72], [-0.03, 5.37, 24.18], [1.9, 9.74, 24.71], [-2.0, 2.47, 7.28], [4.0, 7.14, 6.61], [4.0, 5.71, 8.73], [-2.0, 4.16, 8.9], [-2.0, 2.83, 10.88], [4.0, 7.21, 10.82], [4.0, 5.69, 12.85], [-2.0, 4.14, 12.85], [-2.0, 2.84, 14.85], [4.0, 7.24, 14.85], [4.0, 5.69, 16.85], [-2.0, 4.14, 16.85], [-2.0, 2.84, 18.85], [4.0, 7.24, 18.85], [3.99, 5.7, 20.85], [-2.02, 4.13, 20.84], [-1.96, 2.82, 22.83], [3.97, 7.3, 22.83], [3.87, 5.64, 24.71], [-1.85, 3.9, 24.91], [1.15, 10.24, 47.15], [-3.96, 4.28, 46.88], [-4.26, 7.7, 46.57], [-0.6, 8.23, 46.32], [2.29, 7.89, 45.42], [-3.64, 4.57, 43.95], [-4.71, 7.16, 43.08], [-1.05, 7.77, 42.79], [2.62, 8.35, 42.53], [-6.46, 5.24, 41.7], [-4.39, 7.51, 40.13], [-1.47, 7.24, 39.3], [2.19, 7.82, 39.04], [-6.14, 5.55, 38.77], [-3.22, 5.28, 37.94], [-1.16, 7.56, 36.38], [1.77, 7.29, 35.55], [-6.57, 5.02, 35.29], [-2.9, 5.6, 35.02], [0.02, 5.33, 34.19], [2.08, 7.6, 32.63], [1.01, 10.18, 31.8], [-3.35, 5.11, 31.51], [0.33, 5.59, 31.3], [-0.78, 8.15, 30.59], [1.19, 10.43, 28.94], [-3.93, 4.79, 28.05], [-0.14, 4.91, 27.71], [-0.47, 8.25, 27.8], [2.27, 8.44, 26.84], [5.15, 7.4, 47.15], [0.03, 1.43, 46.88], [-0.26, 4.85, 46.57], [3.4, 5.38, 46.32], [6.29, 5.05, 45.42], [0.36, 1.73, 43.95], [-0.71, 4.32, 43.08], [2.95, 4.93, 42.79], [6.62, 5.51, 42.53], [-2.46, 2.39, 41.7], [-0.4, 4.67, 40.13], [2.53, 4.39, 39.3], [6.19, 4.97, 39.04], [-2.14, 2.71, 38.77], [0.78, 2.44, 37.94], [2.84, 4.71, 36.38], [5.77, 4.44, 35.55], [-2.57, 2.18, 35.29], [1.1, 2.76, 35.02], [-3.98, 8.17, 34.19], [6.08, 4.76, 32.63], [5.0, 7.33, 31.8], [0.7, 2.19, 31.48], [-3.69, 8.5, 31.23], [3.22, 5.37, 30.6], [-2.71, 2.16, 28.81], [0.13, 1.46, 27.71], [-4.18, 8.17, 27.2], [3.45, 5.94, 27.7], [6.23, 5.03, 27.35]], "relaxed_positions_A": [[-2.0, 8.16, 7.28], [-4.0, 7.14, 6.61], [-4.0, 5.71, 8.73], [-2.0, 9.85, 8.9], [-2.0, 8.52, 10.88], [-4.0, 7.21, 10.82], [-4.0, 5.69, 12.85], [-2.0, 9.83, 12.85], [-2.0, 8.53, 14.85], [-4.0, 7.24, 14.85], [-4.0, 5.69, 16.85], [-2.0, 9.83, 16.85], [-2.0, 8.53, 18.85], [-4.0, 7.24, 18.85], [-3.98, 5.76, 20.94], [-2.03, 9.82, 20.85], [-2.06, 8.6, 22.9], [-3.98, 7.19, 23.09], [-3.92, 5.25, 24.92], [5.93, 4.21, 24.86], [2.0, 2.47, 7.28], [-0.0, 1.45, 6.61], [0.0, 0.02, 8.73], [2.0, 4.16, 8.9], [2.0, 2.83, 10.88], [0.0, 1.53, 10.82], [0.0, 0.0, 12.85], [2.0, 4.14, 12.85], [2.0, 2.84, 14.85], [0.0, 1.55, 14.85], [0.0, 0.0, 16.85], [2.0, 4.14, 16.85], [2.0, 2.84, 18.85], [0.0, 1.55, 18.85], [7.97, 5.67, 20.86], [2.02, 4.11, 20.87], [2.0, 2.81, 22.89], [0.01, 1.51, 22.86], [0.02, 0.07, 24.95], [1.94, 4.04, 24.89], [2.0, 8.16, 7.28], [-0.0, 7.14, 6.61], [0.0, 5.71, 8.73], [2.0, 9.85, 8.9], [2.0, 8.52, 10.88], [0.0, 7.21, 10.82], [0.0, 5.69, 12.85], [2.0, 9.83, 12.85], [2.0, 8.53, 14.85], [0.0, 7.24, 14.85], [0.0, 5.69, 16.85], [2.0, 9.83, 16.85], [2.0, 8.53, 18.85], [0.0, 7.24, 18.85], [-0.0, 5.65, 20.79], [2.02, 9.89, 20.77], [1.99, 8.6, 22.73], [-0.03, 7.34, 22.72], [-0.02, 5.41, 24.22], [1.9, 9.74, 24.74], [-2.0, 2.47, 7.28], [4.0, 7.14, 6.61], [4.0, 5.71, 8.73], [-2.0, 4.16, 8.9], [-2.0, 2.83, 10.88], [4.0, 7.21, 10.82], [4.0, 5.69, 12.85], [-2.0, 4.14, 12.85], [-2.0, 2.84, 14.85], [4.0, 7.24, 14.85], [4.0, 5.69, 16.85], [-2.0, 4.14, 16.85], [-2.0, 2.84, 18.85], [4.0, 7.24, 18.85], [3.99, 5.7, 20.87], [-2.02, 4.14, 20.84], [-1.96, 2.84, 22.84], [3.98, 7.31, 22.85], [3.88, 5.64, 24.72], [-1.84, 3.9, 24.93], [1.16, 10.22, 47.16], [-3.96, 4.25, 46.89], [-4.25, 7.67, 46.58], [-0.59, 8.2, 46.33], [2.3, 7.87, 45.43], [-3.63, 4.55, 43.96], [-4.7, 7.13, 43.09], [-1.04, 7.75, 42.8], [2.63, 8.33, 42.54], [-6.45, 5.21, 41.71], [-4.39, 7.48, 40.14], [-1.47, 7.21, 39.31], [2.2, 7.79, 39.05], [-6.13, 5.53, 38.78], [-3.21, 5.26, 37.95], [-1.15, 7.53, 36.39], [1.77, 7.26, 35.56], [-6.56, 5.0, 35.3], [-2.89, 5.58, 35.03], [0.03, 5.3, 34.2], [2.09, 7.58, 32.64], [1.01, 10.15, 31.81], [-3.34, 5.08, 31.54], [0.34, 5.54, 31.31], [-0.77, 8.1, 30.59], [1.2, 10.43, 28.95], [-3.92, 4.82, 28.07], [-0.14, 4.92, 27.73], [-0.5, 8.25, 27.79], [2.27, 8.44, 26.86], [5.16, 7.37, 47.16], [0.04, 1.41, 46.89], [-0.25, 4.83, 46.58], [3.41, 5.36, 46.33], [6.3, 5.02, 45.43], [0.37, 1.7, 43.96], [-0.7, 4.29, 43.09], [2.96, 4.9, 42.8], [6.63, 5.48, 42.54], [-2.45, 2.37, 41.71], [-0.39, 4.64, 40.14], [2.53, 4.37, 39.31], [6.2, 4.95, 39.05], [-2.13, 2.68, 38.78], [0.79, 2.41, 37.95], [2.85, 4.69, 36.39], [5.77, 4.42, 35.56], [-2.56, 2.15, 35.3], [1.11, 2.73, 35.03], [-3.97, 8.15, 34.2], [6.09, 4.73, 32.64], [5.01, 7.31, 31.81], [0.7, 2.16, 31.49], [-3.68, 8.47, 31.22], [3.23, 5.34, 30.6], [-2.71, 2.16, 28.82], [0.15, 1.47, 27.73], [-4.19, 8.18, 27.2], [3.45, 5.94, 27.71], [6.23, 5.04, 27.34]], "largest_force_eV_per_A": 0.028}, "notes_on_the_results": {"warnings": ["The comparison with measurements had no search of the whole zone, and took every spin–orbit shift from r²SCAN, so it doesn't test how the edges of BaMg₂Bi₂ are found here."]}, "run_times": ["structure search with the learned potential PET-MAD and D3 (140 atoms): 333 s on 16 vCPUs (AMD EPYC).", "r²SCAN+rVV10 potentials and edges of a bulk crystal in our DFT code, 2 runs (4 to 5 atoms): 4 to 5 s each on 16 vCPUs (AMD EPYC).", "HSE06 band edges of a bulk crystal in our DFT code, 2 runs (4 to 5 atoms): 7 to 9 s each on 16 vCPUs (AMD EPYC).", "r²SCAN+rVV10 relaxation of a slab in our DFT code, 5 runs (60 to 140 atoms): 35 to 210 s each on 16 vCPUs (AMD EPYC, Intel Xeon).", "r²SCAN+rVV10 single point of a slab in our DFT code, 5 runs (60 to 140 atoms): 28 to 117 s each on 16 vCPUs (Intel Xeon).", "HSE06 band edges of AlInP₂, at listed points and over the zone, in our DFT code (4 atoms): 9 s on 16 vCPUs (AMD EPYC).", "HSE06 band edges of BaMg₂Bi₂, at listed points and over the zone, in our DFT code (5 atoms): 14 s on 16 vCPUs (Intel Xeon).", "HSE06 band edges of BaMg₂Bi₂ over the zone, without and with spin–orbit coupling, each started from r²SCAN, in our DFT code (5 atoms): 392 s on 16 vCPUs (Intel Xeon)."]}